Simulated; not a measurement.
{"formula": "Gd2SiAt2", "space_group": "P-3m1", "property": "Bader charges", "method": {"name": "r²SCAN+rVV10, with Bader's analysis of the density", "program": "our DFT code", "known_error": "In our tests on over 100 crystals, our DFT code's and VASP's mean charges of an element differed by 0.01 e in the median, and by about 0.3 e at most, in perchlorates, where our DFT code's match a calculation with all the electrons."}, "notes": ["A Bader charge is not an oxidation state: in a salt it's usually smaller, and in an alloy it also counts how the atoms share the space.", "Our own script averages the atoms' charges, and gives any maximum of the density on a bond between two like atoms of a non-metal or metalloid to those atoms.", "The values leave out spin–orbit coupling.", "The remaining notes are on the crystal's structure and ground state.", "Nearly all the compounds of At from which the hull is built are copies of like elements' compounds, so a missing competing phase is likelier than usual.", "Spin–orbit coupling, left out unless a result names it, is strong in At. In our r²SCAN tests it raised four astatides' formation energies by 0.2 eV per At atom, lowered KAtF₄'s by as much, and narrowed the astatides' gaps by up to 0.9 eV.", "With spin–orbit coupling a gap in r²SCAN+rVV10 is usually too narrow, so it needn't be nearer the real one than the gap without.", "r²SCAN+rVV10 can choose the wrong magnetic order, or give one to a crystal that really has none."], "caution": "The crystal's structure or ground state is in some doubt; see the notes after the results.", "values": {"mean_charges_e": {"Gd": 1.62, "Si": -1.97, "At": -0.64}, "mean_basin_volumes_Å3": {"Gd": 19.3, "Si": 35.1, "At": 49.4}}, "structure": {"cell": {"a": 4.275, "c": 10.904}, "sites": [["Gd", "2d", "1/3", "2/3", 0.1434], ["Si", "1a", 0, 0, 0], ["At", "2d", "1/3", "2/3", 0.6614]], "relaxed_in": "r²SCAN+rVV10", "starting_structure": "a guess, made by putting other elements into another crystal's structure, with its cell estimated from like compounds, by learned potentials and a fit to DFT's volumes"}, "ground_state": {"method": "r²SCAN+rVV10", "program": "our DFT code", "energy_above_hull_meV_per_atom": 0, "magnetic_order": "antiferromagnetic"}, "notes_on_the_results": {"notes": ["The remaining notes are on the crystal's structure and ground state.", "In r²SCAN+rVV10, a gap as narrow as this crystal's is often half the real one, or less."]}, "run_times": {"this_property": ["Our DFT code, r²SCAN+rVV10 single point with Bader charges (10 atoms, 288 k-points, spin-polarised): 1.9 min on 16 vCPUs (Intel Xeon)."]}}